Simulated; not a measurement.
{"formula": "ScMn3Ge2", "space_group": "P6_3/mmc", "property": "plasma frequency and Fermi velocity", "method": {"name": "r²SCAN", "program": "The DFT code and BoltzTraP2 26.3.1", "known_error": "In our tests on 28 metals, its plasma frequencies missed the measured ones by 13% in the median and were mostly too high, most of all in the magnets Fe and FeSn, at 1.7 and 2.6 times the measured."}, "notes": ["BoltzTraP2 interpolated the bands from 1408 irreducible k-points. The sums over the Fermi surface are at 300 K, without spin–orbit coupling. The plasma frequency is Drude's, unscreened. All electrons are taken to have one mean free path λ, which isn't calculated. Correlations that make electrons heavier are left out.", "These are the figures of the magnetic order that is given, and can change much with that order.", "The remaining notes are on the crystal's structure and ground state.", "r²SCAN can give a metal moments that are too large, or that the real one lacks, and can choose the wrong order.", "r²SCAN's large moments on Mn made several metals' volumes over 5% too large in our tests."], "structure": {"cell": {"a": 4.186, "c": 12.952}, "sites": [["Sc", "2b", 0, 0, 0.25], ["Mn", "2a", 0, 0, 0], ["Mn", "4f", "1/3", "2/3", 0.0818], ["Ge", "4f", "1/3", "2/3", 0.6271]], "relaxed_in": "r²SCAN", "starting_structure": "a guess, made by putting other elements into a known structure and scaling its cell"}, "values": {"plasma_frequency_eV": 3.1, "rms_fermi_velocity_1e5_m_per_s": 3.25, "resistivity_times_mean_free_path_1e-16_ohm_m2": 18.3, "lowest_plasma_frequency_eV": 2.86, "highest_plasma_frequency_eV": 3.54, "resistivity_times_mean_free_path_along_best_axis_1e-16_ohm_m2": 15.7, "resistivity_times_mean_free_path_along_worst_axis_1e-16_ohm_m2": 19.9, "spin_polarisation_of_current_percent": 13}, "ground_state": {"method": "r²SCAN", "program": "dft", "energy_above_hull_meV_per_atom": 66, "magnetic_order": "ferrimagnetic"}, "notes_on_the_results": {"notes": ["The plasma frequency is 2.86 eV in the ab plane and 3.54 along c, with a root mean square of 3.10.", "The resistivity times λ is 19.9 × 10⁻¹⁶ Ω m² in the ab plane and 15.7 along c, with a harmonic mean of 18.3.", "The mean plasma frequency is 2.33 eV for the majority spin and 2.05 eV for the minority spin, which add in squares. In these sums the two spins have 0.21 and 0.36 states per eV and atom, with root-mean-square velocities of 4.06 and 2.69 × 10⁵ m/s. With one relaxation time, the current's spin polarisation is 13%, in favour of the majority spin."]}, "run_times": {"this_property": ["r²SCAN single point with band energies, 11 runs (12 atoms, 576 k-points, spin-polarised): from 14 s (bands at 48 k-points) to 50 s (bands at 576 k-points) on 16 vCPUs (AMD EPYC), summing to 6.2 min.", "BoltzTraP2, band interpolation and Boltzmann transport, 5 runs (12 atoms, 18 bands): from 5 s (48 irreducible k-points) to 23 s (1,408 irreducible k-points) on 4 vCPUs (AMD EPYC), summing to 51 s.", "Together these used 1.7 vCPU-hours."]}}